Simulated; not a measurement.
{"formula": "Fr3Rb(TeO3)2", "space_group": "P-3m1", "property": "Bader charges", "method": {"name": "r²SCAN+rVV10, with Bader's analysis of the density", "program": "our DFT code", "known_error": "In our tests on over 100 crystals, our DFT code's and VASP's mean charges of an element differed by 0.01 e in the median, and by about 0.3 e at most, in perchlorates, where our DFT code's match a calculation with all the electrons."}, "notes": ["A Bader charge is not an oxidation state: in a salt it's usually smaller, and in an alloy it also counts how the atoms share the space.", "Our own script averages the atoms' charges, and gives any maximum of the density on a bond between two like atoms of a non-metal or metalloid to those atoms.", "The values leave out spin–orbit coupling.", "The remaining notes are on the crystal's structure and ground state.", "Nearly all the compounds of Fr from which the hull is built are copies of like elements' compounds, so a missing competing phase is likelier than usual.", "The gap in r²SCAN+rVV10 is typically 20 to 30% too narrow, by our tests."], "values": {"mean_charges_e": {"Fr": 0.86, "Rb": 0.88, "Te": 2.1, "O": -1.28}, "mean_basin_volumes_Å3": {"Fr": 40.4, "Rb": 24.1, "Te": 26.9, "O": 18.4}}, "structure": {"cell": {"a": 6.677, "c": 8.019}, "sites": [["Fr", "1a", 0, 0, 0], ["Fr", "2d", "1/3", "2/3", 0.3557], ["Rb", "1b", 0, 0, 0.5], ["Te", "2d", "1/3", "2/3", 0.8243], ["O", "6i", 0.1903, 0.8097, 0.7191]], "relaxed_in": "r²SCAN+rVV10", "starting_structure": "a guess, made by putting other elements into another crystal's structure, with its cell estimated from like compounds, by learned potentials and a fit to DFT's volumes"}, "ground_state": {"method": "r²SCAN+rVV10", "program": "our DFT code", "energy_above_hull_meV_per_atom": 0, "magnetic_order": "none"}, "notes_on_the_results": {"notes": ["The remaining notes are on the crystal's structure and ground state.", "The crystal's relaxation began in space group P321 with 12 atoms in the primitive cell, and ended within 0.03 Å of the higher symmetry of space group P-3m1."]}, "run_times": {"this_property": ["Our DFT code, r²SCAN+rVV10 single point with Bader charges (12 atoms, 144 k-points): 44 s on 4 vCPUs (Intel Xeon)."]}}